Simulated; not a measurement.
{"series": "Reactions of Mo((CH3)3CN)2(N(CH3)2)2 in the gas: exchange at Mo–N(CH3)2", "what_changes": "the other molecule", "about": "These values are gathered from the members' own records, and the series may have further members that aren't given here. A pair of members is compared in the methods that have both. The methods disagree on it if two put it in opposite orders, each by more than any stated margin, and it's otherwise too close to tell if one is within that margin. Signs are counted likewise. A percentage is null where the mean size is within the margin. Agreement between methods doesn't show that they're right.", "quantities": [{"quantity": "the reaction's enthalpy at 298 K, in kJ/mol", "methods_and_checks": ["Single points in def2-TZVPD in PySCF, on ωB97X-D3(BJ) structures (or in a few cases ωB97X-V's) that the learned potential OrbMol-v2 proposed, with harmonic thermal terms. Each is one reaction of free molecules in the gas, which was listed by rule, and the pair may react faster in another way. Against measurements on small molecules, ωB97M-V missed three of our five marks. Its reaction enthalpies are off by 7 kJ/mol on average (8%) in 27 cases with no transition metal, which passed, and by 20 (24%) in 14 with one, which missed. Its 16 rates of abstraction are off threefold on average, which passed. Its 12 other rates are off twentyfold, and their changes between like cases by 106%, which missed. The worst are its only two of transition metals: Ti(NMe2)4 with NH3 is ten million times too slow, for no known reason, and Fe(CO)4 with H2, which changes spin, 20,000 times too fast. Its 20 activation energies are off by 7 kJ/mol (42%), which missed. In that order CCSD(T), which lacks that Ti case, is off by 6%, 16%, elevenfold, eightfold and 21%. Four more cases have no calculated rate. Nearly all the rates are of silanes and germanes, and none is of Mo, W, Ru, Rh or Ir, nor of an exchange between centres, a silylation, an addition to an oxo or a transfer of O."], "members": [{"member": "Mo((CH3)3CN)2(N(CH3)2)2 + (CH3)2NNH2 → Mo(CH3N(CH3)NH)((CH3)3CN)2(N(CH3)2) + HN(CH3)2", "ωB97M-V": -11.7, "PW6B95-D3(BJ)": -11.7, "PBE0-D3(BJ)": -7.3, "r²SCAN-D4": -9.1}, {"member": "Mo((CH3)3CN)2(N(CH3)2)2 + Al(CH3)3 → Mo((CH3)3CN)2(N(CH3)2)(CH3) + Al(N(CH3)2)(CH3)2", "note": "Its own record has doubts.", "ωB97M-V": -27.8, "PW6B95-D3(BJ)": -23.4, "PBE0-D3(BJ)": -20.6, "r²SCAN-D4": -21.0}, {"member": "Mo((CH3)3CN)2(N(CH3)2)2 + AlH(CH3)2 → MoH((CH3)3CN)2(N(CH3)2) + Al(N(CH3)2)(CH3)2", "note": "Its own record has doubts.", "ωB97M-V": -47.9, "PW6B95-D3(BJ)": -39.9, "PBE0-D3(BJ)": -36.2, "r²SCAN-D4": -36.8}, {"member": "Mo((CH3)3CN)2(N(CH3)2)2 + AlH3 → MoH((CH3)3CN)2(N(CH3)2) + AlH2(N(CH3)2)", "note": "Its own record has doubts.", "ωB97M-V": -50.3, "PW6B95-D3(BJ)": -43.4, "PBE0-D3(BJ)": -39.6, "r²SCAN-D4": -40.8}, {"member": "Mo((CH3)3CN)2(N(CH3)2)2 + BH3 → MoH((CH3)3CN)2(N(CH3)2) + BH2N(CH3)2", "note": "Its own record has doubts.", "ωB97M-V": -119.6, "PW6B95-D3(BJ)": -115.8, "PBE0-D3(BJ)": -112.6, "r²SCAN-D4": -108.8}, {"member": "Mo((CH3)3CN)2(N(CH3)2)2 + CH3CH(CH3)OH → Mo(CH3CH(CH3)O)((CH3)3CN)2(N(CH3)2) + HN(CH3)2", "ωB97M-V": -34.4, "PW6B95-D3(BJ)": -35.7, "PBE0-D3(BJ)": -30.7, "r²SCAN-D4": -35.8}, {"member": "Mo((CH3)3CN)2(N(CH3)2)2 + CH3OH → Mo((CH3)3CN)2(N(CH3)2)(CH3O) + HN(CH3)2", "ωB97M-V": -26.0, "PW6B95-D3(BJ)": -25.6, "PBE0-D3(BJ)": -22.7, "r²SCAN-D4": -29.9}, {"member": "Mo((CH3)3CN)2(N(CH3)2)2 + H2O2 → Mo((CH3)3CN)2(N(CH3)2)(OOH) + HN(CH3)2", "note": "Its own record has doubts.", "ωB97M-V": -35.7, "PW6B95-D3(BJ)": -36.3, "PBE0-D3(BJ)": -30.6, "r²SCAN-D4": -44.7}, {"member": "Mo((CH3)3CN)2(N(CH3)2)2 + HCOOH → Mo((CH3)3CN)2(N(CH3)2)(HCOO) + HN(CH3)2", "note": "Its own record has doubts.", "ωB97M-V": -45.2, "PW6B95-D3(BJ)": -45.7, "PBE0-D3(BJ)": -37.8, "r²SCAN-D4": -44.6}, {"member": "Mo((CH3)3CN)2(N(CH3)2)2 + HCl → Mo((CH3)3CN)2(N(CH3)2)Cl + HN(CH3)2", "ωB97M-V": -76.3, "PW6B95-D3(BJ)": -80.4, "PBE0-D3(BJ)": -78.1, "r²SCAN-D4": -78.8}, {"member": "Mo((CH3)3CN)2(N(CH3)2)2 + HI → Mo((CH3)3CN)2(N(CH3)2)I + HN(CH3)2", "ωB97M-V": -85.2, "PW6B95-D3(BJ)": -91.2, "PBE0-D3(BJ)": -90.4, "r²SCAN-D4": -84.6}, {"member": "Mo((CH3)3CN)2(N(CH3)2)2 + N2H4 → Mo((CH3)3CN)2(N(CH3)2)(NH2NH) + HN(CH3)2", "ωB97M-V": 2.7, "PW6B95-D3(BJ)": 3.1, "PBE0-D3(BJ)": 3.0, "r²SCAN-D4": -0.7}, {"member": "Mo((CH3)3CN)2(N(CH3)2)2 + Si2H6 → Mo((CH3)3CN)2(N(CH3)2)(SiH3) + SiH3N(CH3)2", "ωB97M-V": -30.3, "PW6B95-D3(BJ)": -20.8, "PBE0-D3(BJ)": -14.3, "r²SCAN-D4": -7.4}, {"member": "Mo((CH3)3CN)2(N(CH3)2)2 + Si2H6 → MoH((CH3)3CN)2(N(CH3)2) + CH3N(CH3)SiH2SiH3", "ωB97M-V": 7.0, "PW6B95-D3(BJ)": 16.4, "PBE0-D3(BJ)": 19.0, "r²SCAN-D4": 23.9}, {"member": "Mo((CH3)3CN)2(N(CH3)2)2 + SiH(CH3)3 → MoH((CH3)3CN)2(N(CH3)2) + Si(CH3)3(N(CH3)2)", "ωB97M-V": -9.9, "PW6B95-D3(BJ)": 2.5, "PBE0-D3(BJ)": 4.2, "r²SCAN-D4": 7.4}, {"member": "Mo((CH3)3CN)2(N(CH3)2)2 + SiH2Cl2 → Mo((CH3)3CN)2(N(CH3)2)(SiHCl2) + HN(CH3)2", "note": "Its own record has doubts.", "ωB97M-V": 0.4, "PW6B95-D3(BJ)": -0.6, "PBE0-D3(BJ)": -1.4, "r²SCAN-D4": 15.5}, {"member": "Mo((CH3)3CN)2(N(CH3)2)2 + SiH2Cl2 → Mo((CH3)3CN)2(N(CH3)2)Cl + SiH2ClN(CH3)2", "note": "Its own record has doubts.", "ωB97M-V": -56.6, "PW6B95-D3(BJ)": -57.9, "PBE0-D3(BJ)": -55.9, "r²SCAN-D4": -56.0}, {"member": "Mo((CH3)3CN)2(N(CH3)2)2 + SiH2Cl2 → MoH((CH3)3CN)2(N(CH3)2) + SiHCl2N(CH3)2", "note": "Its own record has doubts.", "ωB97M-V": -29.9, "PW6B95-D3(BJ)": -19.8, "PBE0-D3(BJ)": -17.7, "r²SCAN-D4": -14.0}, {"member": "Mo((CH3)3CN)2(N(CH3)2)2 + SiH4 → Mo((CH3)3CN)2(N(CH3)2)(SiH3) + HN(CH3)2", "ωB97M-V": 23.0, "PW6B95-D3(BJ)": 23.9, "PBE0-D3(BJ)": 21.5, "r²SCAN-D4": 35.7}], "agreement": {"margin": 4.0, "all methods": {"on_each_member's_sign": {"agree": 16, "disagree": 1, "too_close_to_tell": 2}, "on_each_pair's_order": {"agree": 151, "disagree": 5, "too_close_to_tell": 15}}, "PW6B95-D3(BJ) against ωB97M-V": {"on_each_member's_sign": {"agree": 16, "disagree": 0, "too_close_to_tell": 3}, "on_each_pair's_order": {"agree": 156, "disagree": 1, "too_close_to_tell": 14}, "mean_difference": 2.71, "mean_absolute_difference_as_percent_of_the_mean_size": 11.3, "mean_absolute_difference_in_changes_between_members_as_percent_of_their_mean_size": 15.5}, "PBE0-D3(BJ) against ωB97M-V": {"on_each_member's_sign": {"agree": 16, "disagree": 1, "too_close_to_tell": 2}, "on_each_pair's_order": {"agree": 156, "disagree": 2, "too_close_to_tell": 13}, "mean_difference": 5.55, "mean_absolute_difference_as_percent_of_the_mean_size": 17.5, "mean_absolute_difference_in_changes_between_members_as_percent_of_their_mean_size": 18.4}, "r²SCAN-D4 against ωB97M-V": {"on_each_member's_sign": {"agree": 16, "disagree": 1, "too_close_to_tell": 2}, "on_each_pair's_order": {"agree": 153, "disagree": 3, "too_close_to_tell": 15}, "mean_difference": 6.48, "mean_absolute_difference_as_percent_of_the_mean_size": 22.7, "mean_absolute_difference_in_changes_between_members_as_percent_of_their_mean_size": 26.9}}}, {"quantity": "the enthalpy of the fastest path's highest saddle over the free reactants at 298 K, in kJ/mol", "methods_and_checks": ["Single points in def2-TZVPD in PySCF, on ωB97X-D3(BJ) structures (or in a few cases ωB97X-V's) that the learned potential OrbMol-v2 proposed, with harmonic thermal terms. Each is one reaction of free molecules in the gas, which was listed by rule, and the pair may react faster in another way. Against measurements on small molecules, ωB97M-V missed three of our five marks. Its reaction enthalpies are off by 7 kJ/mol on average (8%) in 27 cases with no transition metal, which passed, and by 20 (24%) in 14 with one, which missed. Its 16 rates of abstraction are off threefold on average, which passed. Its 12 other rates are off twentyfold, and their changes between like cases by 106%, which missed. The worst are its only two of transition metals: Ti(NMe2)4 with NH3 is ten million times too slow, for no known reason, and Fe(CO)4 with H2, which changes spin, 20,000 times too fast. Its 20 activation energies are off by 7 kJ/mol (42%), which missed. In that order CCSD(T), which lacks that Ti case, is off by 6%, 16%, elevenfold, eightfold and 21%. Four more cases have no calculated rate. Nearly all the rates are of silanes and germanes, and none is of Mo, W, Ru, Rh or Ir, nor of an exchange between centres, a silylation, an addition to an oxo or a transfer of O."], "members": [{"member": "Mo((CH3)3CN)2(N(CH3)2)2 + (CH3)2NNH2 → Mo(CH3N(CH3)NH)((CH3)3CN)2(N(CH3)2) + HN(CH3)2", "ωB97M-V": 36.6, "PW6B95-D3(BJ)": 41.5, "PBE0-D3(BJ)": 32.3, "r²SCAN-D4": 30.7}, {"member": "Mo((CH3)3CN)2(N(CH3)2)2 + AlH3 → MoH((CH3)3CN)2(N(CH3)2) + AlH2(N(CH3)2)", "note": "Its own record has doubts.", "ωB97M-V": -116.0, "PW6B95-D3(BJ)": -119.1, "PBE0-D3(BJ)": -115.6, "r²SCAN-D4": -113.6}, {"member": "Mo((CH3)3CN)2(N(CH3)2)2 + BH3 → MoH((CH3)3CN)2(N(CH3)2) + BH2N(CH3)2", "note": "Its own record has doubts.", "ωB97M-V": -112.5, "PW6B95-D3(BJ)": -113.2, "PBE0-D3(BJ)": -113.0, "r²SCAN-D4": -106.6}, {"member": "Mo((CH3)3CN)2(N(CH3)2)2 + CH3CH(CH3)OH → Mo(CH3CH(CH3)O)((CH3)3CN)2(N(CH3)2) + HN(CH3)2", "ωB97M-V": -1.1, "PW6B95-D3(BJ)": 4.3, "PBE0-D3(BJ)": 1.5, "r²SCAN-D4": -2.1}, {"member": "Mo((CH3)3CN)2(N(CH3)2)2 + CH3OH → Mo((CH3)3CN)2(N(CH3)2)(CH3O) + HN(CH3)2", "ωB97M-V": 0.2, "PW6B95-D3(BJ)": 5.8, "PBE0-D3(BJ)": 0.6, "r²SCAN-D4": -4.8}, {"member": "Mo((CH3)3CN)2(N(CH3)2)2 + H2O2 → Mo((CH3)3CN)2(N(CH3)2)(OOH) + HN(CH3)2", "note": "Its own record has doubts.", "ωB97M-V": -13.1, "PW6B95-D3(BJ)": -6.9, "PBE0-D3(BJ)": -13.4, "r²SCAN-D4": -22.8}, {"member": "Mo((CH3)3CN)2(N(CH3)2)2 + N2H4 → Mo((CH3)3CN)2(N(CH3)2)(NH2NH) + HN(CH3)2", "ωB97M-V": 37.4, "PW6B95-D3(BJ)": 41.5, "PBE0-D3(BJ)": 32.5, "r²SCAN-D4": 29.8}, {"member": "Mo((CH3)3CN)2(N(CH3)2)2 + Si2H6 → Mo((CH3)3CN)2(N(CH3)2)(SiH3) + SiH3N(CH3)2", "ωB97M-V": 65.2, "PW6B95-D3(BJ)": 51.2, "PBE0-D3(BJ)": 57.7, "r²SCAN-D4": 67.5}, {"member": "Mo((CH3)3CN)2(N(CH3)2)2 + Si2H6 → MoH((CH3)3CN)2(N(CH3)2) + CH3N(CH3)SiH2SiH3", "ωB97M-V": 39.2, "PW6B95-D3(BJ)": 30.4, "PBE0-D3(BJ)": 30.8, "r²SCAN-D4": 39.9}, {"member": "Mo((CH3)3CN)2(N(CH3)2)2 + SiH(CH3)3 → MoH((CH3)3CN)2(N(CH3)2) + Si(CH3)3(N(CH3)2)", "ωB97M-V": 59.9, "PW6B95-D3(BJ)": 52.8, "PBE0-D3(BJ)": 56.6, "r²SCAN-D4": 61.3}, {"member": "Mo((CH3)3CN)2(N(CH3)2)2 + SiH2Cl2 → Mo((CH3)3CN)2(N(CH3)2)Cl + SiH2ClN(CH3)2", "note": "Its own record has doubts.", "ωB97M-V": -7.0, "PW6B95-D3(BJ)": -14.3, "PBE0-D3(BJ)": -3.7, "r²SCAN-D4": 3.3}, {"member": "Mo((CH3)3CN)2(N(CH3)2)2 + SiH2Cl2 → MoH((CH3)3CN)2(N(CH3)2) + SiHCl2N(CH3)2", "note": "Its own record has doubts.", "ωB97M-V": -6.5, "PW6B95-D3(BJ)": -15.4, "PBE0-D3(BJ)": -15.7, "r²SCAN-D4": -7.8}, {"member": "Mo((CH3)3CN)2(N(CH3)2)2 + SiH4 → Mo((CH3)3CN)2(N(CH3)2)(SiH3) + HN(CH3)2", "ωB97M-V": 124.5, "PW6B95-D3(BJ)": 120.8, "PBE0-D3(BJ)": 107.2, "r²SCAN-D4": 117.1}], "agreement": {"margin": 4.0, "all methods": {"on_each_member's_sign": {"agree": 10, "disagree": 1, "too_close_to_tell": 2}, "on_each_pair's_order": {"agree": 66, "disagree": 6, "too_close_to_tell": 6}}, "PW6B95-D3(BJ) against ωB97M-V": {"on_each_member's_sign": {"agree": 11, "disagree": 0, "too_close_to_tell": 2}, "on_each_pair's_order": {"agree": 69, "disagree": 2, "too_close_to_tell": 7}, "mean_difference": -2.11, "mean_absolute_difference_as_percent_of_the_mean_size": 12.9, "mean_absolute_difference_in_changes_between_members_as_percent_of_their_mean_size": 10.8}, "PBE0-D3(BJ) against ωB97M-V": {"on_each_member's_sign": {"agree": 10, "disagree": 0, "too_close_to_tell": 3}, "on_each_pair's_order": {"agree": 70, "disagree": 0, "too_close_to_tell": 8}, "mean_difference": -3.77, "mean_absolute_difference_as_percent_of_the_mean_size": 10.1, "mean_absolute_difference_in_changes_between_members_as_percent_of_their_mean_size": 8.8}, "r²SCAN-D4 against ωB97M-V": {"on_each_member's_sign": {"agree": 10, "disagree": 0, "too_close_to_tell": 3}, "on_each_pair's_order": {"agree": 69, "disagree": 2, "too_close_to_tell": 7}, "mean_difference": -1.15, "mean_absolute_difference_as_percent_of_the_mean_size": 9.8, "mean_absolute_difference_in_changes_between_members_as_percent_of_their_mean_size": 9.2}}}]}